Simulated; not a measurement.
{"series": "Adsorption of ZnEt2 on wurtzite ZnO(10-10)", "what_changes": "how the surface is ended", "about": "These values are gathered from the members' own records, and the series may have further members that aren't given here. A pair of members is compared in the methods that have both. The methods disagree on it if two put it in opposite orders, each by more than any stated margin, and it's otherwise too close to tell if one is within that margin. Signs are counted likewise. A percentage is null where the mean size is within the margin. Agreement between methods doesn't show that they're right.", "quantities": [{"quantity": "adsorption energy, in eV", "methods_and_checks": ["Plane-wave PAW DFT, with one adsorbate in a periodic slab's cell. A learned potential proposed the poses, r²SCAN+rVV10 relaxed the best, and the other functionals took its lowest structure, which they relaxed again on metals and left as it was elsewhere, so another form may be lower in them. Each value is for the lowest structure found in which the adsorbate stays whole, counted from the clean slab and the free adsorbate, and is negative for binding. A member that reacted in every start, or in effect in its lowest structure, is missing. Reactions weren't searched for and no barrier was calculated, so a member with no remark on a lower product may be only metastable too. Members can also differ in their cell, as each one's coverage shows, and unlike surfaces in their slab's thickness and in how fully they're ended."], "members": [{"member": "bare wurtzite ZnO(10-10)", "note": "0.5 per nm²; Zn bonded to the surface's O at 1.96 Å; the search also met a lower product of a reaction, at -1.87 eV in r²SCAN+rVV10; its class is unchecked against measurements", "r²SCAN+rVV10": -1.78, "rev-vdW-DF2": -1.31, "RPBE-D3": -1.5, "HSE06-D3": -1.77, "ωB97M-V": -1.74}, {"member": "fluorinated wurtzite ZnO(10-10), with 11.9 F per nm²", "note": "0.5 per nm²; C bonded to the surface's Zn at 2.06 Å, with 1 Zn–O bond of the slab opened; counted from a metastable form of the clean slab; its class is unchecked against measurements", "r²SCAN+rVV10": -1.17, "rev-vdW-DF2": -0.89, "RPBE-D3": -0.82, "HSE06-D3": -1.02, "ωB97M-V": -1.08}, {"member": "hydroxylated wurtzite ZnO(10-10), with 3.0 terminal OH, 3.0 bridging OH and 3.0 H₂O per nm²", "note": "0.7 per nm²; Zn partly bonded to the surface's O at 2.42 Å; its class is unchecked against measurements", "r²SCAN+rVV10": -0.85, "rev-vdW-DF2": -0.59, "RPBE-D3": -0.77, "HSE06-D3": -0.77, "ωB97M-V": -0.79}], "agreement": {"margin": 0.05, "all methods": {"on_each_member's_sign": {"agree": 3, "disagree": 0}, "on_each_pair's_order": {"agree": 2, "disagree": 0, "too_close_to_tell": 1}}, "rev-vdW-DF2 against r²SCAN+rVV10": {"on_each_member's_sign": {"agree": 3, "disagree": 0}, "on_each_pair's_order": {"agree": 3, "disagree": 0}, "mean_difference": 0.337, "mean_absolute_difference_as_percent_of_the_mean_size": 26.6, "mean_absolute_difference_in_changes_between_members_as_percent_of_their_mean_size": 22.6}, "RPBE-D3 against r²SCAN+rVV10": {"on_each_member's_sign": {"agree": 3, "disagree": 0}, "on_each_pair's_order": {"agree": 2, "disagree": 0, "too_close_to_tell": 1}, "mean_difference": 0.237, "mean_absolute_difference_as_percent_of_the_mean_size": 18.7, "mean_absolute_difference_in_changes_between_members_as_percent_of_their_mean_size": 29.0}, "HSE06-D3 against r²SCAN+rVV10": {"on_each_member's_sign": {"agree": 3, "disagree": 0}, "on_each_pair's_order": {"agree": 3, "disagree": 0}, "mean_difference": 0.08, "mean_absolute_difference_as_percent_of_the_mean_size": 6.3, "mean_absolute_difference_in_changes_between_members_as_percent_of_their_mean_size": 15.1}, "ωB97M-V against r²SCAN+rVV10": {"on_each_member's_sign": {"agree": 3, "disagree": 0}, "on_each_pair's_order": {"agree": 3, "disagree": 0}, "mean_difference": 0.0633, "mean_absolute_difference_as_percent_of_the_mean_size": 5.0, "mean_absolute_difference_in_changes_between_members_as_percent_of_their_mean_size": 5.4}}}]}